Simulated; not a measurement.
{"property": "how strain changes a point defect's energies", "host": "rock-salt MgO", "formula": "MgO", "defect": "Li on a site of Mg paired with Sc on a site of Mg", "symbol": "Li_Mg–Sc_Mg", "method": "Plane-wave PAW DFT, in a supercell of 160 sites with one k-point away from Γ, Gaussian smearing of 0.01 eV and no symmetry, at 0 K and without vibrations, dispersion or spin–orbit coupling. Each charge starts from its own lowest site, structure and spin, which a search of many sites, rebonded shapes and random moves had found in r²SCAN and HSE06, without strain and with an older build. HSE06 relaxed the atoms to 0.005 eV/Å without strain, and to 0.01 at each strain of the series. DD-r²SCAN, r²SCAN and HSEsol each moved the atoms again, without strain. Each method has its own lattice and elastic constants, and its cutoff's middle is 510 eV in HSE06, 570 eV in DD-r²SCAN, 570 eV in r²SCAN and 570 eV in HSEsol. DD-r²SCAN is a dielectric-dependent global hybrid on r²SCAN, whose 33.3% of exact exchange is the inverse of r²SCAN's optical permittivity. G₀W₀ gives only the slope of the host's gap, on r²SCAN's orbitals and lattice and among 6×6×6 k-points. Each relaxed cell was searched for lower electronic states, with an open shell's net spin held. A strained one starts from the unstrained structure and magnetic order, so another form may come lower under strain. Dipoles come from the stress less the perfect supercell's, averaged over the defect's own symmetry. Charged formation energies have Kumagai and Oba's correction, with r²SCAN's static permittivity and its slope in the strain. Their dipoles take the band edge's own slope, in place of the program's estimated offset.", "known_error": "Against measurements, and as a share of their mean size, HSE06 missed the volumes of 12 dopants in Si, Ge, GaAs and diamond by 20% on average, the pressure shifts of 16 levels in Si, Ge, GaAs and InP by 19%, and the traceless dipoles of 6 defects in Si and diamond by 26%, with every clear sign right. Most of those levels' shifts are largely the band's own. No other host was checked, and so no oxide or nitride.", "definitions": "Strain and stress are positive in tension. The conventional cell's a lies along x and its b in the plane of x and y, and tensors are listed as xx, yy, zz, yz, xz and xy. The elastic dipole is minus the formation energy's slope in the strain, with the atoms' chemical potentials fixed. The relaxation volume is that energy's slope in the pressure, where 1 Å³ is 6.24 meV/GPa. It's the crystal's change of volume at a fixed number of sites. An atom's listed neighbours are only its nearest, and may leave out bonds that are over about a tenth longer. A charged defect's values depend on where its electrons go, and have the Fermi level tied to the valence band's top unless they name the conduction band. Where a strain splits either edge, dipoles and slopes take its mean, while the series takes the highest valence state and the lowest conduction one. Under biaxial strain the crystal is a film on the named plane with a free face, and under uniaxial stress a bar along the named direction with free sides, both by linear elasticity. Planes or directions that are alike in HSE06 are listed apart where another method tells them apart. They may be alike only by chance. Otherwise that method's state has less symmetry, or a slight distortion was averaged away in HSE06, and then which of them is singled out is arbitrary. Slopes are for the printed orientation under each equivalent plane or direction. The series takes at each sign the one that lowers the energy most, as if the defect could turn. Each charge is oriented and turned by itself, so the difference of two charges' printed slopes needn't be a level's.", "notes": ["All the methods share a supercell and k-point that needn't have the host's symmetry. Where an unpaired electron has nearly equal orbitals to choose from, that can pick one or turn the dipole.", "r²SCAN has no value for the charge +1, since its spin was shared out differently."], "host_crystal": {"space_group": "Fm-3m", "a_b_c_Å": {"HSE06": [4.202, 4.202, 4.202], "DD-r²SCAN": [4.166, 4.166, 4.166], "r²SCAN": [4.204, 4.204, 4.204], "HSEsol": [4.175, 4.175, 4.175]}, "volume_per_atom_Å3": {"HSE06": 9.27, "DD-r²SCAN": 9.04, "r²SCAN": 9.29, "HSEsol": 9.1}, "bulk_modulus_GPa": {"HSE06": 167, "DD-r²SCAN": 181, "r²SCAN": 167, "HSEsol": 173}, "elastic_constants_in_HSE06_GPa": {"C11": 306, "C12": 97, "C44": 155}, "band_gap_eV": {"HSE06": 6.55, "DD-r²SCAN": 8.94, "r²SCAN": 5.69, "HSEsol": 6.69}, "gap_under_pressure_meV_per_GPa": {"HSE06": 64.5, "DD-r²SCAN": 64.7, "r²SCAN": 61.2, "HSEsol": 63.3, "G₀W₀": 73.0}, "dipole_to_add_per_unit_charge_for_the_conduction_band_in_HSE06_eV": [10.8, 10.8, 10.8, 0.0, 0.0, 0.0]}, "states": [{"charge": 1, "net_spin_μB": 1, "structure_in_HSE06": {"point_group_within_0.04_Å": "m", "in_words": "One Li has 6 O at 1.96 to 2.31 Å and 2 Mg at 2.77 Å, and lies 0.22 Å from a site of Mg, which in the perfect crystal has 6 neighbours at a mean 2.10 Å. One Sc has 6 O at 2.06 to 2.13 Å and 4 Mg at 2.98 to 2.99 Å, and lies on a site of Mg, which in the perfect crystal has 6 neighbours at a mean 2.10 Å. The largest moments, in μB, are 0.64 on O.", "nearest_atoms_Å": ["Li -1.06 -0.10 1.06", "Sc 1.06 0.10 -1.06", "O -1.00 -2.05 1.00", "O -1.00 0.11 -1.15", "O 1.15 0.11 1.00", "O -3.12 0.12 1.00", "O -1.00 0.12 3.12", "O 1.10 -1.99 -1.09", "O 1.09 2.20 -1.09", "O 3.19 0.10 -1.10", "O 1.10 0.10 -3.19", "O -1.00 2.21 1.00", "Mg -1.01 -1.99 3.09", "Mg -3.09 -1.99 1.00", "Mg -1.04 -2.02 -1.08", "Mg 1.08 -2.02 1.04", "Mg -1.04 2.21 -1.15", "Mg 1.15 2.21 1.04"]}, "Bader_charges_and_volumes_in_HSE06": "Li +0.89 e and 2.9 Å³; Sc +2.09 e and 7.8 Å³; the perfect host's Mg +1.74 e and 4.5 Å³; the perfect host's O -1.74 e and 14.1 Å³", "elastic_dipole_eV": {"HSE06": [4.3, 5.5, 4.3, 0.5, 0.4, -0.5], "DD-r²SCAN": [5.4, 6.9, 5.4, 0.0, 0.4, 0.0], "HSEsol": [4.0, 5.1, 4.0, 0.8, 0.4, -0.8]}, "relaxation_volume_Å3": {"HSE06": 4.5, "DD-r²SCAN": 5.3, "HSEsol": 4.1}, "relaxation_volume_with_the_Fermi_level_at_the_conduction_band_Å3": {"HSE06": 14.8, "DD-r²SCAN": 15.6, "HSEsol": 14.2}, "slopes_of_the_formation_energy": {"meV_per_%_of_biaxial_strain": {"(0 0 1), (1 0 0)": {"HSE06": -70, "DD-r²SCAN": -91, "HSEsol": -67}, "(0 1 0)": {"HSE06": -51, "DD-r²SCAN": -68, "HSEsol": -50}}, "meV_per_%_of_strain_under_uniaxial_stress": {"[1 1 0], [0 1 -1]": {"HSE06": -28, "DD-r²SCAN": -42, "HSEsol": -23}, "[1 -1 0], [0 1 1]": {"HSE06": -39, "DD-r²SCAN": -43, "HSEsol": -40}, "[1 0 -1]": {"HSE06": -21, "DD-r²SCAN": -27, "HSEsol": -19}, "[1 0 1]": {"HSE06": -28, "DD-r²SCAN": -36, "HSEsol": -27}}}}, {"charge": 0, "net_spin_μB": 0, "structure_in_HSE06": {"point_group_within_0.1_Å": "mm2", "in_words": "One Li has 6 O at 2.08 to 2.23 Å, 7 Mg at 2.84 to 2.94 Å and 1 Sc at 3.01 Å, and lies on a site of Mg, which in the perfect crystal has 6 neighbours at a mean 2.10 Å. One Sc has 6 O at 2.05 to 2.14 Å and 4 Mg at 2.98 Å, and lies on a site of Mg, which in the perfect crystal has 6 neighbours at a mean 2.10 Å.", "nearest_atoms_Å": ["Li -1.06 0.00 1.06", "Sc 1.06 0.00 -1.06", "O -0.99 0.00 -1.17", "O 1.17 0.00 0.99", "O -0.99 0.00 3.14", "O -3.14 0.00 0.99", "O 1.10 2.10 -1.10", "O 1.10 -2.10 -1.10", "O 1.11 0.00 -3.20", "O 3.20 0.00 -1.11", "O -0.99 -2.15 0.99", "O -0.99 2.15 0.99", "Mg -3.07 0.00 3.07", "Mg -3.07 2.07 1.00", "Mg -1.00 2.07 3.07", "Mg -3.07 -2.07 1.00", "Mg -1.00 -2.07 3.07", "Mg -3.09 0.00 -1.07", "Mg 1.07 0.00 3.09", "Mg 1.07 2.11 1.03"]}, "Bader_charges_and_volumes_in_HSE06": "Li +0.89 e and 2.9 Å³; Sc +2.09 e and 7.8 Å³", "elastic_dipole_eV": {"HSE06": [3.0, 3.4, 3.0, 0.0, 0.2, 0.0], "DD-r²SCAN": [3.6, 4.1, 3.6, 0.0, 0.2, 0.0], "r²SCAN": [3.0, 3.5, 3.0, 0.0, 0.2, 0.0], "HSEsol": [2.9, 3.4, 2.9, 0.0, 0.2, 0.0]}, "relaxation_volume_Å3": {"HSE06": 3.0, "DD-r²SCAN": 3.3, "r²SCAN": 3.0, "HSEsol": 2.8}, "slopes_of_the_formation_energy": {"meV_per_%_of_biaxial_strain": {"(0 0 1), (1 0 0)": {"HSE06": -45, "DD-r²SCAN": -55, "r²SCAN": -47, "HSEsol": -45}, "(0 1 0)": {"HSE06": -37, "DD-r²SCAN": -47, "r²SCAN": -39, "HSEsol": -37}}, "meV_per_%_of_strain_under_uniaxial_stress": {"[1 1 0], [1 -1 0], [0 1 1], [0 1 -1]": {"HSE06": -22, "DD-r²SCAN": -26, "r²SCAN": -22, "HSEsol": -21}, "[1 0 -1]": {"HSE06": -16, "DD-r²SCAN": -20, "r²SCAN": -17, "HSEsol": -15}, "[1 0 1]": {"HSE06": -20, "DD-r²SCAN": -25, "r²SCAN": -20, "HSEsol": -20}}}}], "levels": [{"transition": "(+1/0)", "notes": ["In HSEsol it lies outside the gap."], "above_the_valence_band_eV": {"HSE06": 0.02, "DD-r²SCAN": 1.03, "HSEsol": -0.04}, "growth_of_its_distance_from_the_valence_band_meV_per_GPa": {"HSE06": -9, "DD-r²SCAN": -12, "HSEsol": -8}, "growth_of_its_distance_from_the_conduction_band_meV_per_GPa": {"HSE06": 74, "DD-r²SCAN": 77, "HSEsol": 71}}], "agreement_of_the_methods": "Each of the defect's volumes and slopes has 3 to 4 methods. Of the 16 that aren't close to zero, they agree on every sign, and their range is a median 21% of the largest size. They agree on the order of the charges' volumes.", "series_in_HSE06": {"hydrostatic_pressure": {"volume_change_%": [-1.5, 0.0, 1.5], "pressure_GPa": [2.59, 0.0, -2.42], "band_gap_eV": [6.718, 6.554, 6.395], "charge_+1": {"change_in_formation_energy_meV": [68, 0, -69], "the_same_at_the_conduction_band_meV": [232, 0, -228], "mean_distance_from_Li_to_its_3_nearest_O_Å": [2.025, 2.035, 2.044], "mean_distance_from_Sc_to_its_6_nearest_O_Å": [2.086, 2.094, 2.102]}, "charge_0": {"change_in_formation_energy_meV": [47, 0, -46], "mean_distance_from_Li_to_its_6_nearest_O_Å": [2.143, 2.157, 2.17], "mean_distance_from_Sc_to_its_6_nearest_O_Å": [2.088, 2.095, 2.103]}, "(+1/0)_above_the_valence_band_eV": [-0.005, 0.016, 0.039], "notes": ["At -1.5%, (+1/0) lies in the valence band, so the charge +1 isn't stable in the gap there, though the supercell holds it."]}, "biaxial_strain_on_(0 0 1)_unless_another_is_named": {"strain_%": [-2.0, -1.0, 0.0, 1.0, 2.0], "stress_GPa": [-7.76, -3.63, 0.0, 3.2, 6.02], "volume_change_per_unit_strain": 1.36, "band_gap_eV": [6.792, 6.671, 6.554, 6.392, 6.232], "rise_of_the_valence_top_beyond_its_mean_slope_meV": [51, 29, 0, 15, 28], "charge_+1": {"plane": ["(0 1 0)", "(0 1 0)", null, "(0 0 1)", "(0 0 1)"], "change_in_formation_energy_meV": [155, 79, 0, -55, -113], "the_same_at_the_conduction_band_meV": [392, 196, 0, -217, -435], "mean_distance_from_Li_to_its_3_nearest_O_Å": [2.015, 2.025, 2.035, 2.041, 2.05], "mean_distance_from_Sc_to_its_6_nearest_O_Å": [2.079, 2.087, 2.094, 2.101, 2.108]}, "charge_0": {"plane": ["(0 1 0)", "(0 1 0)", null, "(0 0 1)", "(0 0 1)"], "change_in_formation_energy_meV": [74, 37, 0, -46, -92], "mean_distance_from_Li_to_its_6_nearest_O_Å": [2.132, 2.144, 2.157, 2.17, 2.183], "mean_distance_from_Sc_to_its_6_nearest_O_Å": [2.081, 2.088, 2.095, 2.102, 2.109]}, "(+1/0)_above_the_valence_band_eV": [-0.065, -0.025, 0.016, 0.026, 0.038], "notes": ["At -2% and -1%, (+1/0) lies in the valence band, so the charge +1 isn't stable in the gap there, though the supercell holds it."]}, "uniaxial_stress_along_[1 1 0]_unless_another_is_named": {"strain_%": [-1.0, 0.0, 1.0], "stress_GPa": [-3.36, 0.0, 3.15], "volume_change_per_unit_strain": 0.65, "band_gap_eV": [6.59, 6.554, 6.438], "rise_of_the_valence_top_beyond_its_mean_slope_meV": [33, 0, 45], "charge_+1": {"direction": ["[1 0 -1]", null, "[1 -1 0]"], "change_in_formation_energy_meV": [52, 0, 1], "the_same_at_the_conduction_band_meV": [87, 0, -116], "mean_distance_from_Li_to_its_3_nearest_O_Å": [2.03, 2.035, 2.045], "mean_distance_from_Sc_to_its_6_nearest_O_Å": [2.091, 2.094, 2.098]}, "charge_0": {"direction": ["[1 0 -1]", null, "[1 1 0]"], "change_in_formation_energy_meV": [15, 0, -22], "mean_distance_from_Li_to_its_6_nearest_O_Å": [2.151, 2.157, 2.163], "mean_distance_from_Sc_to_its_6_nearest_O_Å": [2.092, 2.095, 2.099]}, "(+1/0)_above_the_valence_band_eV": [-0.02, 0.016, -0.006], "notes": ["At -1% and +1%, (+1/0) lies in the valence band, so the charge +1 isn't stable in the gap there, though the supercell holds it."]}}, "run_times": ["HSE06 relaxation and search for lower states of the perfect supercell, in the DFT code (160 atoms): 27 s on one H100.", "HSE06 relaxation and search for lower states, in the DFT code, 2 runs (160 atoms): 26 to 34 s each on one H100.", "HSE06 relaxations and searches for lower states under strain of the perfect supercell, in the DFT code (160 atoms): 40 s on one H100.", "HSE06 relaxations and searches for lower states under strain of the perfect supercell, in the DFT code, 5 runs (160 atoms): 38 to 82 s each on one H200.", "HSE06 relaxations and searches for lower states under strain, in the DFT code, 2 runs (160 atoms): 149 to 222 s each on one H100.", "DD-r²SCAN relaxation and search for lower states of the perfect supercell, in the DFT code (160 atoms): 33 s on one H200.", "DD-r²SCAN relaxation and search for lower states, in the DFT code, 2 runs (160 atoms): 40 to 56 s each on one H100.", "r²SCAN relaxation and search for lower states of the perfect supercell, in the DFT code (160 atoms): 104 s on 8 vCPUs (AMD EPYC).", "r²SCAN relaxation and search for lower states, in the DFT code, 2 runs (160 atoms): 212 to 392 s each on 8 vCPUs (AMD EPYC 9755).", "HSEsol relaxation and search for lower states of the perfect supercell, in the DFT code (160 atoms): 41 s on one H200.", "HSEsol relaxation and search for lower states, in the DFT code, 2 runs (160 atoms): 37 to 52 s each on one H100."]}